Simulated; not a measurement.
{"formula": "GdY3Ag4", "space_group": "P4/mmm", "property": "Bader charges", "method": {"name": "r²SCAN, with Bader's analysis of the density", "program": "our DFT code", "known_error": "In our tests on over 100 crystals, our DFT code's and VASP's mean charges of an element differed by 0.01 e in the median, and by about 0.3 e at most, in perchlorates, where our DFT code's match a calculation with all the electrons."}, "notes": ["Sites are numbered by element in the order of the structure's list, and are given only where an element's atoms differ by 0.05 e or more.", "A Bader charge is not an oxidation state: in a salt it's usually smaller, and in an alloy it also counts how the atoms share the space.", "Our own script averages the atoms' charges, and gives any maximum of the density on a bond between two like atoms of a non-metal or metalloid to those atoms.", "Electrons between the atoms, as in an electride, count as an atom's unless the density has a maximum there.", "The remaining notes are on the crystal's structure and ground state.", "r²SCAN can choose the wrong magnetic order in a metal."], "values": {"mean_charges_e": {"Gd": 1.39, "Y": 1.59, "Ag": -1.54}, "charges_of_unlike_sites_e": {"Ag1": -1.5, "Ag2": -1.59}, "mean_basin_volumes_Å3": {"Gd": 19.9, "Y": 17.2, "Ag": 30.1}}, "structure": {"cell": {"a": 3.638, "c": 14.496}, "sites": [["Gd", "1a", 0, 0, 0], ["Y", "1b", 0, 0, 0.5], ["Y", "2g", 0, 0, 0.2508], ["Ag", "2h", 0.5, 0.5, 0.1275], ["Ag", "2h", 0.5, 0.5, 0.3754]], "relaxed_in": "r²SCAN", "starting_structure": "a guess, made by putting other elements into another crystal's structure, and relaxing or resizing it with learned potentials"}, "ground_state": {"method": "r²SCAN", "program": "our DFT code", "energy_above_hull_meV_per_atom": 1, "magnetic_order": "antiferromagnetic"}, "run_times": {"this_property": ["Our DFT code, r²SCAN single point with Bader charges (16 atoms, 512 k-points, spin-polarised): 84 s on 16 vCPUs (Intel Xeon)."]}}